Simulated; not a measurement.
{"reaction": "Sn(CH3)4 + HI → Sn(CH3)3I + CH4", "what": "Protolysis in the gas: the I of HI takes the place of CH3 on Sn, and that leaves with its H.", "about": "One reaction of two uncharged molecules in the gas. The first is a precursor for atomic layer or chemical vapour deposition, a fragment of one or the product of its earlier exchanges, and the other a co-reactant, etchant, by-product or radical that it may meet. Such reactions run where doses overlap, and are only analogues of those on a surface. The reaction was listed by rule, so the same pair may react faster in another way, and its molecules may never have been made. Each is taken as a monomer, though some, such as BH3 and many of Al's, dimerise. Formulas show which atoms are joined, and no multiple bonds.", "method": {"program": "PySCF 2.15.1, in Gaussian basis sets with density fitting. Elements beyond Kr have scalar-relativistic core potentials, and lighter ones no relativity.", "search": "The learned potential OrbMol-v2 searched each molecule's shapes, conformers and spins. It sought the path from random guesses with the bonds half made, and by drawing the free molecules together, and followed each saddle down on both sides. Isomers of one complex are taken to interconvert freely.", "structures": "The lowest few forms of each molecule and the lowest path's saddles were relaxed in ωB97X-D3(BJ), in def2-TZVP with def2-SVP on C and H. So were that path's intermediates, and the reactants' complex and the deepest one where the potential binds them by over 34 kJ/mol, in one whole spin. That functional also gave the harmonic vibrations (by finite differences), the dipoles, the Mayer bond orders and the Hirshfeld charges, whose free atoms are spherical, spin-restricted Hartree–Fock ones.", "energies": "Single points on those structures in def2-TZVPD, with no counterpoise correction. ωB97M-V is the main method, and each molecule has the spin that is lowest in it. Open shells are unrestricted, and so is a singlet saddle, pair's complex or molecule with a partly filled d shell, where ωB97X-D3(BJ) finds that lower. Those states were tested for stability only in that functional, from which the others start. The d⁰ molecules of Cr, Ru and Os were tested too, unless a doubt says otherwise, but are taken as open shells only where all four functionals prefer that by 8 kJ/mol or more, since exact exchange favours it. Other singlet molecules are restricted and untested. r²SCAN has no exact exchange, and usually puts barriers too low. Spin–orbit coupling is left out, but for the levels of free O, OH and halogen atoms, which are from separate first-order PBE0 runs in our DFT code.", "CCSD(T)": "On restricted Hartree–Fock orbitals with a frozen core, in def2-TZVPP, plus MP2's change on going to def2-QZVPP. It isn't extrapolated to a complete basis. Transition metals' outer s and p shells, and the d shells of Ga to Br and In to I, are correlated in these valence bases with no counterpoise correction, which overbinds their saddles and complexes (by up to 26 kJ/mol, or 39%, in a few tests in MP2).", "thermal_terms": "Ideal gases at 1 bar, of rigid rotors with unscaled harmonic vibrations, each in one conformer. The entropy of modes under about 100 cm⁻¹ is damped by Grimme's formula. All the methods share these terms.", "rates": "Transition-state theory from the free reactants over each saddle, with Eckart's tunnelling. That is in series with their meeting, as hard spheres 5 Å across, and with the products' parting, by detailed balance with such a meeting (or for a single product, with its falling apart at kT/h). They're forward rates, in the limit of high pressure, with any complex in a steady state. An error of 10 kJ/mol changes one eightfold at 300 °C. The shared entropies' error can be tenfold too, and isn't in the spread."}, "known_errors": ["Against measurements on small molecules, ωB97M-V missed three of our five marks. Its reaction enthalpies are off by 7 kJ/mol on average (8%) in 27 cases with no transition metal, which passed, and by 20 (24%) in 14 with one, which missed. Its 16 rates of abstraction are off threefold on average, which passed. Its 12 other rates are off twentyfold, and their changes between like cases by 106%, which missed. The worst are its only two of transition metals: Ti(NMe2)4 with NH3 is ten million times too slow, for no known reason, and Fe(CO)4 with H2, which changes spin, 20,000 times too fast. Its 20 activation energies are off by 7 kJ/mol (42%), which missed. In that order CCSD(T), which lacks that Ti case, is off by 6%, 16%, elevenfold, eightfold and 21%. Four more cases have no calculated rate. Nearly all the rates are of silanes and germanes, and none is of Mo, W, Ru, Rh or Ir, nor of an exchange between centres, a silylation, an addition to an oxo or a transfer of O.", "In 47 random cases with a rate, most of them small, a separate search from other random starts gave one over ten times higher in 1 (2%), by 300,000 times, and over ten times lower in 2.", "DFT refines only the potential's lowest saddle for a stage, unless that fails. "], "molecules": {"Sn(CH3)4": {"spin": "singlet", "reacting_bonds": ["Sn–C 2.14 Å, order 1.02"], "charges_e": ["Sn +0.52"], "dipole_D": 0.0, "symmetry_number": 12}, "HI": {"spin": "singlet", "reacting_bonds": ["H–I 1.61 Å, order 0.99"], "dipole_D": 0.51, "symmetry_number": 1}, "Sn(CH3)3I": {"spin": "singlet", "reacting_bonds": ["Sn–I 2.66 Å, order 0.96"], "charges_e": ["Sn +0.48"], "dipole_D": 3.16, "symmetry_number": 3}, "CH4": {"spin": "singlet", "reacting_bonds": ["H–C 1.10 Å, order 1.00"], "dipole_D": 0.0, "symmetry_number": 12}}, "reaction_enthalpy_at_298_K_kJ_mol": {"ωB97M-V": -143.6, "PW6B95-D3(BJ)": -151.6, "PBE0-D3(BJ)": -149.0, "r²SCAN-D4": -149.8, "CCSD(T)": -143.5, "range": "8.1 kJ/mol, 5% of their mean size", "signs": "agree"}, "of_which_zero_point_kJ_mol": 11.7, "reaction_entropy_at_298_K_J_mol_K": 0.5, "ωB97M-V_reaction_free_energy_at_1_bar_kJ_mol": {"100 °C": -143.7, "200 °C": -143.4, "300 °C": -142.9, "400 °C": -142.3}, "paths": [{"whole_spin": "singlet", "tries": 128, "path": "The lowest found. A lower one may exist.", "stages": [{"imaginary_mode_cm-1": "1130i", "enthalpy_over_the_free_reactants_at_298_K_kJ_mol": {"ωB97M-V": 80.2, "PW6B95-D3(BJ)": 72.6, "PBE0-D3(BJ)": 60.8, "r²SCAN-D4": 57.3, "CCSD(T)": 81.1, "range": "23.8 kJ/mol, 34% of their mean size", "signs": "agree"}, "of_which_zero_point_kJ_mol": 2.5, "entropy_at_298_K_J_mol_K": -132.9, "parting": ["Sn–C 2.29 Å, order 0.68", "H–I 1.92 Å, order 0.56"], "forming": ["Sn–I 3.47 Å, order 0.18", "H–C 1.43 Å, order 0.34"], "charge_on_the_first_reactants_atoms_e": 0.27, "structure_Å": "Sn 0.00 0.00 0.00; C 0.28 1.39 -1.60; H 0.15 0.90 -2.57; H 1.28 1.84 -1.56; H -0.47 2.20 -1.51; C -1.83 -1.03 -0.24; H -2.31 -1.18 0.73; H -1.63 -2.03 -0.67; H -2.49 -0.47 -0.92; C 0.52 0.90 1.84; H -0.21 0.61 2.62; H 1.51 0.53 2.16; H 0.54 1.99 1.73; C 1.72 -1.35 -0.69; H 2.47 -0.55 -0.70; H 2.27 -2.27 -0.45; H 1.32 -1.51 -1.71; I 0.45 -2.76 2.06; H 1.10 -1.86 0.49"}]}], "rates": {"°C": [100, 200, 300, 400], "log10_rate_constant_cm3_per_molecule_and_s": {"ωB97M-V": [-24.2, -21.9, -20.3, -19.1], "PW6B95-D3(BJ)": [-23.2, -21.0, -19.6, -18.5], "PBE0-D3(BJ)": [-21.5, -19.7, -18.5, -17.6], "r²SCAN-D4": [-21.0, -19.3, -18.2, -17.4], "CCSD(T)": [-24.4, -22.0, -20.4, -19.2], "range": [3.4, 2.7, 2.2, 1.8]}, "ωB97M-V_log10_chance_per_collision": [-14.6, -12.3, -10.8, -9.7], "ωB97M-V_limited_at_300_°C_by": "a saddle", "ωB97M-V_tunnelling_factor_at_the_highest_saddle": [2.5, 1.7, 1.4, 1.3]}, "run_times": ["search over shapes, conformers and spins, with the learned potential OrbMol-v2, 4 runs (2 to 17 atoms): 7 to 50 s each on 4 vCPUs (AMD EPYC, Intel Xeon).", "ωB97X-D3(BJ) relaxations and vibrations, and single points in four functionals, in PySCF, 2 runs (14 to 17 atoms): 384 to 486 s each on 8 vCPUs (AMD EPYC, Intel Xeon).", "ωB97X-D3(BJ) relaxations and vibrations, and single points in four functionals, in PySCF, 2 runs (2 to 5 atoms): 11 to 15 s each on 4 vCPUs (AMD EPYC).", "search for a reaction's path, with the learned potential OrbMol-v2, 2 runs (19 atoms): 604 to 703 s each on 16 vCPUs (AMD EPYC).", "ωB97X-D3(BJ) saddle search and vibrations, and single points in four functionals, in PySCF (19 atoms): 1,026 s on 8 vCPUs (AMD EPYC).", "CCSD(T) in a triple-zeta basis, and MP2 in that and a quadruple-zeta one, in PySCF (19 atoms): 4,143 s on 32 vCPUs (AMD EPYC).", "CCSD(T) in a triple-zeta basis, and MP2 in that and a quadruple-zeta one, in PySCF, 2 runs (14 to 17 atoms): 1,097 to 1,463 s each on 16 vCPUs (AMD EPYC).", "CCSD(T) in a triple-zeta basis, and MP2 in that and a quadruple-zeta one, in PySCF, 2 runs (2 to 5 atoms): 5 to 7 s each on 4 vCPUs (AMD EPYC)."]}